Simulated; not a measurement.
{"formula": "YRuIn3", "space_group": "Pm-3m", "property": "Bader charges", "method": {"name": "r²SCAN, with Bader's analysis of the density", "program": "our DFT code", "known_error": "In our tests on over 100 crystals, our DFT code's and VASP's mean charges of an element differed by 0.01 e in the median, and by about 0.3 e at most, in perchlorates, where our DFT code's match a calculation with all the electrons."}, "notes": ["Sites are numbered by element in the order of the structure's list, and are given only where an element's atoms differ by 0.05 e or more.", "A Bader charge is not an oxidation state: in a salt it's usually smaller, and in an alloy it also counts how the atoms share the space.", "Our own script averages the atoms' charges, and gives any maximum of the density on a bond between two like atoms of a non-metal or metalloid to those atoms.", "Electrons between the atoms, as in an electride, count as an atom's unless the density has a maximum there."], "structure": {"cell": {"a": 6.833}, "sites": [["Y", "3c", 0, 0.5, 0.5], ["Ru", "3d", 0.5, 0, 0], ["In", "1b", 0.5, 0.5, 0.5], ["In", "8g", 0.2179, 0.2179, 0.2179]], "relaxed_in": "r²SCAN", "starting_structure": "a guess, made by putting other elements into another crystal's structure, and relaxing or resizing it with learned potentials"}, "values": {"mean_charges_e": {"Y": 1.55, "Ru": -1.03, "In": -0.17}, "charges_of_unlike_sites_e": {"In1": -0.67, "In2": -0.11}, "mean_basin_volumes_Å3": {"Y": 16.0, "Ru": 22.4, "In": 22.6}}, "ground_state": {"method": "r²SCAN", "program": "our DFT code", "energy_above_hull_meV_per_atom": 11, "magnetic_order": "none"}, "run_times": {"this_property": ["Our DFT code, r²SCAN single point with Bader charges (15 atoms, 250 k-points): 26 s on 4 vCPUs (AMD EPYC)."]}}